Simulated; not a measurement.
{"formula": "Ba20Ta8O39", "space_group": "C2", "property": "band gap", "method": {"name": "HSE06, without phonons or spin–orbit coupling", "program": "dft", "known_error": "In our tests HSE06 gave no result for about one crystal in 500."}, "notes": ["The remaining notes are on the crystal's structure and ground state.", "Without a U, r²SCAN can turn an insulating oxide or halide with moments into a metal.", "r²SCAN can give a metal moments that are too large, or that the real one lacks, and can choose the wrong order."], "structure": {"cell": {"a": 10.736, "b": 6.029, "c": 35.146, "beta": 93.52}, "sites": [["Ba", "4c", 0.0109, 0.0063, 0.5937], ["Ba", "4c", 0.044, 0.5069, 0.1195], ["Ba", "4c", 0.0593, 0.4966, 0.2256], ["Ba", "4c", 0.113, 0.0036, 0.8292], ["Ba", "4c", 0.1276, 0.9948, 0.9354], ["Ba", "4c", 0.1384, 0.5038, 0.3361], ["Ba", "4c", 0.1718, 0.506, 0.5352], ["Ba", "4c", 0.1894, 0.5, 0.6444], ["Ba", "4c", 0.203, 0.9971, 0.0457], ["Ba", "4c", 0.23, 0.0007, 0.2449], ["Ta", "2a", 0, 0.4328, 0], ["Ta", "2b", 0, 1.0048, 0.5], ["Ta", "4c", 0.0665, 0.9373, 0.7099], ["Ta", "4c", 0.1561, 0.5061, 0.4354], ["Ta", "4c", 0.2153, 0.0034, 0.1452], ["O", "2a", 0, 0.1123, 0], ["O", "4c", 0.0021, 0.5073, 0.597], ["O", "4c", 0.0199, 0.0811, 0.7548], ["O", "4c", 0.0443, 0.5816, 0.9553], ["O", "4c", 0.0584, 0.0555, 0.1124], ["O", "4c", 0.0651, 0.6177, 0.71], ["O", "4c", 0.079, 0.7526, 0.469], ["O", "4c", 0.0792, 0.2569, 0.4687], ["O", "4c", 0.1108, 0.9213, 0.3099], ["O", "4c", 0.124, 0.7936, 0.1781], ["O", "4c", 0.114, 0.0868, 0.6654], ["O", "4c", 0.1276, 0.4516, 0.8223], ["O", "4c", 0.1725, 1.0054, 0.5324], ["O", "4c", 0.1743, 0.2524, 0.1798], ["O", "4c", 0.1788, 0.4113, 0.0181], ["O", "4c", 0.1957, 0.7118, 0.8875], ["O", "4c", 0.2201, 0.2746, 0.4023], ["O", "4c", 0.2185, 0.7413, 0.4032], ["O", "4c", 0.2419, 0.2507, 0.8892], ["O", "4c", 0.2453, 0.9159, 0.7281]], "relaxed_in": "r²SCAN", "starting_structure": "a guess, made by putting other elements into another crystal's structure, and relaxing or resizing it with learned potentials"}, "values": {"band_gap_eV": null}, "ground_state": {"method": "r²SCAN", "program": "dft", "energy_above_hull_meV_per_atom": 10, "band_gap_eV": 0.0, "band_gap_with_spin_orbit_eV": 0.0, "magnetic_order": "antiferromagnetic"}, "notes_on_the_results": {"notes": ["HSE06 gave no result. By the plan of the DFT code, the quick way to the hybrid's levels needs more memory than this cell's run had here, and no run with more gave a result. Another build or program may need far less.", "The remaining notes are on the crystal's structure and ground state.", "The ground state's Fermi level lies about 0.8 eV above a gap of about 3.1 eV, with 4 electrons between them for every 134 atoms."]}, "run_times": {"this_property": ["The DFT code, check of an input that wasn't run, unfinished: 24 s on 32 vCPUs (Intel Xeon)."]}}